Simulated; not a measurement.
{"material": "amorphous Si₈₆Ti₈Al₆ oxynitride with 12% N", "family": "silicate, aluminate and oxynitride glasses", "design": {"Al": 6, "Mg": 0, "Sr": 0, "La": 0, "Y": 0, "Sc": 0, "Ta": 0, "Ti": 8, "nitrogen": 12}, "nominal_atomic_percent": {"Si": 30.09, "Ti": 2.8, "Al": 2.1, "O": 57.22, "N": 7.8}, "method": "One small cell of this glass, which a learned potential quenched from the melt. r²SCAN in the DFT code relaxed the atoms without spin, in a cell whose volume the potential had set, and HSE06 was run on the result. A gap lies between a cell's highest filled and lowest empty levels at Γ, so tail and defect states count. The formation energy is from the elements' crystals and O₂ and N₂ molecules, with no correction. The quench is many orders of magnitude faster than any real melt's, and the glass has no hydrogen or pores, so a deposited film may be denser or lighter. This composition may crystallise, unmix or lose nitrogen when it is really melted.", "check_against_measurements": "None of these values has been checked against measurements.", "atoms_in_the_cell": {"Al": 1, "N": 7, "O": 47, "Si": 25, "Ti": 3}, "shows_crystalline_order": false, "formation_energy_ev_per_atom": -2.603, "r2scan_gap_ev": 2.319, "hse06_gap_ev": 3.406, "relaxation": {"converged": true, "steps": 8, "energy_change_ev": -0.184, "largest_force_left_ev_per_angstrom": 0.056}, "structure_from_the_learned_potential": {"cubic_cell_side_angstrom": 10.617, "positions_angstrom": {"Al": [[5.504, 1.173, 5.011]], "N": [[1.201, 6.388, 0.536], [4.791, 0.306, 3.557], [9.079, 5.278, 10.067], [6.102, 2.839, 4.049], [1.167, 5.864, 4.9], [5.476, 8.091, 7.218], [8.375, 8.815, 8.225]], "O": [[0.521, 2.546, 3.069], [2.877, 9.071, 10.511], [9.826, 2.4, 0.27], [5.366, 8.415, 4.464], [7.561, 1.455, 2.051], [1.844, 2.683, 0.925], [9.884, 4.927, 1.803], [10.013, 3.428, 5.079], [3.692, 6.82, 0.675], [2.831, 6.882, 3.15], [6.364, 10.411, 5.825], [1.079, 9.22, 1.586], [0.304, 8.077, 8.96], [6.729, 4.17, 8.889], [4.639, 5.536, 7.882], [8.069, 5.772, 7.329], [0.084, 4.767, 7.2], [2.325, 4.678, 2.308], [6.888, 6.687, 9.499], [10.56, 2.138, 7.488], [3.413, 6.955, 5.864], [7.606, 7.868, 5.624], [10.462, 7.946, 6.374], [4.149, 4.903, 4.541], [3.062, 2.351, 3.239], [0.066, 10.167, 7.46], [5.828, 3.776, 6.44], [5.081, 2.168, 1.589], [4.866, 8.763, 1.939], [9.576, 7.563, 1.25], [2.248, 3.422, 6.919], [3.094, 0.383, 1.483], [1.1, 0.585, 10.326], [2.997, 7.347, 8.389], [4.334, 2.88, 8.357], [10.48, 8.136, 3.681], [9.07, 1.077, 4.082], [2.304, 0.961, 7.572], [9.407, 10.07, 2.091], [0.743, 1.064, 5.314], [7.16, 9.735, 3.132], [9.377, 6.01, 5.144], [4.216, 1.712, 6.002], [7.156, 3.876, 1.586], [6.792, 5.47, 4.872], [5.428, 8.82, 10.056], [1.132, 3.324, 9.343]], "Si": [[4.17, 6.993, 7.302], [2.944, 6.065, 4.591], [8.269, 0.276, 2.88], [6.444, 2.63, 2.383], [10.259, 8.721, 2.159], [3.341, 2.202, 7.209], [7.823, 6.288, 5.807], [7.772, 5.474, 8.941], [0.849, 3.457, 7.78], [4.016, 1.283, 2.465], [6.209, 8.786, 5.823], [0.785, 0.85, 6.942], [10.099, 6.116, 0.665], [5.654, 4.257, 4.894], [9.977, 8.745, 7.757], [10.589, 4.832, 5.577], [5.377, 4.091, 7.954], [0.045, 7.222, 4.976], [2.494, 6.177, 1.693], [10.382, 1.986, 4.382], [0.762, 2.204, 10.478], [4.344, 8.352, 0.496], [1.96, 10.233, 0.691], [5.533, 9.465, 3.236], [1.911, 3.127, 2.449]], "Ti": [[8.81, 3.87, 0.782], [1.816, 7.541, 9.706], [6.722, 8.32, 8.75]]}}, "structure_relaxed_by_dft": {"cubic_cell_side_angstrom": 10.617, "positions_angstrom": {"Al": [[5.51, 1.188, 5.022]], "N": [[1.191, 6.385, 0.53], [4.815, 0.323, 3.553], [9.054, 5.316, 10.053], [6.093, 2.837, 4.028], [1.165, 5.856, 4.919], [5.542, 8.073, 7.214], [8.404, 8.749, 8.224]], "O": [[0.521, 2.55, 3.091], [2.866, 9.091, 10.512], [9.815, 2.434, 0.263], [5.362, 8.431, 4.488], [7.55, 1.45, 2.075], [1.836, 2.665, 0.928], [9.854, 4.941, 1.764], [10.027, 3.411, 5.109], [3.65, 6.85, 0.682], [2.834, 6.873, 3.171], [6.378, 10.431, 5.837], [1.056, 9.237, 1.57], [0.372, 8.052, 8.939], [6.736, 4.165, 8.905], [4.695, 5.502, 7.78], [8.009, 5.771, 7.312], [0.07, 4.756, 7.223], [2.296, 4.678, 2.325], [6.83, 6.688, 9.491], [10.558, 2.118, 7.506], [3.398, 6.977, 5.887], [7.63, 7.889, 5.571], [10.484, 7.974, 6.336], [4.134, 4.888, 4.602], [3.068, 2.354, 3.227], [0.092, 10.165, 7.493], [5.888, 3.705, 6.437], [5.078, 2.165, 1.562], [4.866, 8.764, 1.97], [9.55, 7.576, 1.205], [2.222, 3.411, 6.901], [3.078, 0.386, 1.501], [1.085, 0.601, 10.326], [3.079, 7.302, 8.429], [4.339, 2.879, 8.333], [10.476, 8.095, 3.631], [9.086, 1.067, 4.088], [2.316, 0.977, 7.589], [9.394, 10.08, 2.085], [0.756, 1.059, 5.336], [7.17, 9.73, 3.181], [9.376, 6.001, 5.157], [4.178, 1.731, 5.957], [7.141, 3.874, 1.568], [6.75, 5.487, 4.883], [5.41, 8.832, 10.079], [1.132, 3.334, 9.34]], "Si": [[4.23, 6.985, 7.293], [2.957, 6.063, 4.625], [8.262, 0.273, 2.898], [6.432, 2.629, 2.363], [10.238, 8.724, 2.126], [3.344, 2.211, 7.189], [7.785, 6.308, 5.801], [7.735, 5.494, 8.926], [0.839, 3.439, 7.776], [4.028, 1.289, 2.461], [6.236, 8.811, 5.824], [0.803, 0.847, 6.962], [10.082, 6.132, 0.628], [5.661, 4.228, 4.909], [10.002, 8.736, 7.749], [10.577, 4.828, 5.601], [5.409, 4.057, 7.932], [0.031, 7.205, 4.952], [2.471, 6.177, 1.703], [10.395, 1.97, 4.407], [0.746, 2.221, 10.474], [4.348, 8.367, 0.525], [1.953, 10.255, 0.687], [5.535, 9.472, 3.263], [1.901, 3.114, 2.444]], "Ti": [[8.782, 3.885, 0.764], [1.876, 7.543, 9.708], [6.734, 8.344, 8.784]]}}, "run_times": ["a learned potential's quench at 7 K/ps in LAMMPS, 4 melts to a run, 4 runs (400 atoms): 3,197 to 4,974 s each on 4 vCPUs (AMD EPYC).", "a learned potential's quench of 6 small cells in LAMMPS (80 atoms): 211 s on 4 vCPUs (AMD EPYC).", "r²SCAN relaxation, 6 runs (80 to 83 atoms): 36 to 192 s each on 16 vCPUs (AMD EPYC).", "r²SCAN single point, 6 runs (80 to 83 atoms): 9 to 12 s each on 16 vCPUs (AMD EPYC).", "HSE06 single point, 6 runs (80 to 83 atoms): 24 to 26 s each on 16 vCPUs (AMD EPYC, Intel Xeon)."]}